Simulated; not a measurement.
{"film": "amorphous In–Ga–Zn oxide (In:Ga:Zn = 4:2:3)", "defect": "one added F", "method": "Plane-wave PAW DFT in our DFT code, at the one k-point (¼, ¼, ¼) and at the film's own fixed lattice. r²SCAN found the structures, with the middle of a smooth cutoff at 330 eV in the searches and then at 540 eV. HSE06, DD-PBE0 and HISS are single points at those structures, at 510 eV. DD-PBE0 has 1/ε∞ = 0.267 of exact exchange, by the film's calculated ε∞, and HISS is a double range-separated hybrid. An even number of electrons was relaxed without spin, and then tested for a lower magnetic state in r²SCAN, but not in the hybrids. \"HSE06, relaxed\" is no single point, but has each structure converged again in HSE06. At each charge DFT relaxed starting structures about the site. Where a first round of those gave a form of the wanted sort, with an even number of electrons, a learned potential proposed more. The lowest form of that sort was taken, which needn't be the lowest in the cell. Where hops were searched, it then settled, step by step, into any lower minimum that it reaches with its charge kept, either over less than 0.2 eV or, if that minimum is no hop away, by a way no higher than its lowest hop. The film wasn't annealed about it. Only the ion F⁻ was searched, between the film's atoms or in the place of an O that it pushes out. The first starts lay within about 3.5 Å of the chosen O, and were followed wherever they relaxed to. A hop moves the defect by over 1.5 Å, or changes which anions are bonded to each other. It keeps its charge all the way, and in r²SCAN has a barrier back of at least 0.15 eV. Ways on which the charge leaves for a band weren't aimed at, and don't count. A move of under 2.5 Å counts only if the ion both loses a metal and gains one. Changing places with an O was hardly searched. A hop may only cross the void that it's in, and leaving that can take several times as much, so the lowest doesn't show how mobile it is. A hop's barrier is r²SCAN's highest saddle over the start, with no zero-point energy or correction for images. Where it has several, those within 0.1 eV of that one were tested too, and some lower ones, as where its prefactor is large. Its rate adds the waiting time over any of them that lengthens the wait by a quarter or more in some method. An untested one may still be the slowest. A rate is along that one way, and counts no time in any minimum but the start. A hop's end may fall further. A single hop may be undone, so these aren't the activation energies of diffusion. Rates are from harmonic transition-state theory with quantum modes and no thermal expansion, times Skodje and Truhlar's tunnelling factor for a parabolic barrier. A prefactor is one saddle's rate divided by exp(−barrier/kT), so it includes the zero-point energy, which the barrier leaves out. Every method's rate has r²SCAN's prefactor, in which any other mode within 15 cm⁻¹ of zero counts as 15. A hop is a site's lowest of its sort in r²SCAN, even where the defect would sooner ionise. A site has no value where none of that sort was converged, and may have none where its search suggests a lower one, so those that have one needn't be typical. Nor has it one in a method in which the hop is shallow, with a filled level at its start or a counted saddle over the conduction edge or within 0.3 eV of it. Of a site's hops that end with the same sort of bonds among anions, only the lowest counts, and none does where a lower way was left unjoined. Two sites that lead to one form and hop count once. Each quantity is over the sites that have it in all the methods shown, if there are at least four, and a method that lacks over a fifth of its sites isn't shown. Any groups are by the metals about the defect's anion at the start.", "film's_making": "The film is modelled by 6 cubic, periodic and stoichiometric cells of 168 atoms, with no surface and no hydrogen of their own. A learned potential cooled each from a melt, at 10 K/ps from 1,900 to 700 K, at no pressure. 2 more of this film's cells were dropped for beginning to crystallise. r²SCAN relaxed the cells to zero pressure, though a cube keeps a shear stress of about 1 GPa, and aged them: it put a vacancy (neutral, and +2) or a proton at each O, or a hydride beside each metal atom, relaxed, undid that and relaxed again, and kept any form that was over 0.04 eV lower with no O–O or metal–metal bond. A wider search can still find lower ones. A sputtered or ALD film isn't made so, and its structure may differ.", "known_errors": {"hops": "At 14 sites of seven such defects in two compositions, r²SCAN's search was repeated with about twice the starts and paths. Two, of F and Cl in an O's place, found lower starts and hadn't ended. Of the others' 14 lowest barriers, eight stayed within 0.05 eV, and six fell, by 3 to 23%, so a lower hop is often missed. Converged again in cells four times as large, in r²SCAN at the lower cutoff, 13 barriers moved by 0.06 eV (root mean square; 4% of their mean), and one of them by about 20%. Another, which moves 26 atoms, didn't converge there. At the same structures, 94 r²SCAN barriers, none of them O₂'s, differed in VASP by 0.05 eV (root mean square; 4% of their mean), and the oxide ion's by 9%. Against the RPA at the same structures, 131 barriers of F, Cl, N₂ and the oxide ion differed by 8% in r²SCAN, 4% in HSE06, 5% in DD-PBE0 and 14% in HISS (root mean squares, over their mean of 1.3 eV). These defects' prefactors weren't tested, and nor was the harmonic approximation."}, "lab_check": {"hops": "We know of no measured barrier or rate that is surely this defect's, so these values are unchecked."}, "density_g/cm³": 6.04, "sites": "12 in 6 cells, each an O that was chosen at random, apart from its cell's others", "sites_at_which_a_hop_was_found,_by_charge": {"−1": 12}, "the barrier of the lowest hop found at charge −1 (F moves to another place), in eV": {"sites": 10, "mean": {"r²SCAN": 1.33, "HSE06": 1.36, "DD-PBE0": 1.37, "HISS": 1.47, "HSE06, relaxed": 1.36}, "standard_deviation": {"r²SCAN": 0.57, "HSE06": 0.59, "DD-PBE0": 0.59, "HISS": 0.64, "HSE06, relaxed": 0.59}, "least": {"r²SCAN": 0.48, "HSE06": 0.49, "DD-PBE0": 0.49, "HISS": 0.51, "HSE06, relaxed": 0.49}, "most": {"r²SCAN": 2.25, "HSE06": 2.34, "DD-PBE0": 2.36, "HISS": 2.59, "HSE06, relaxed": 2.33}}, "log10 of the rate per second of the lowest hop found at charge −1 (F moves to another place), at 100 °C": {"sites": 8, "mean": {"r²SCAN": -3.5, "HSE06": -4.0, "DD-PBE0": -4.2, "HISS": -5.6, "HSE06, relaxed": -3.9}, "standard_deviation": {"r²SCAN": 7.7, "HSE06": 8.1, "DD-PBE0": 8.2, "HISS": 8.9, "HSE06, relaxed": 8.1}}, "log10 of the rate per second of the lowest hop found at charge −1 (F moves to another place), at 250 °C": {"sites": 8, "mean": {"r²SCAN": 1.2, "HSE06": 0.9, "DD-PBE0": 0.8, "HISS": -0.2, "HSE06, relaxed": 0.9}, "standard_deviation": {"r²SCAN": 5.6, "HSE06": 5.8, "DD-PBE0": 5.9, "HISS": 6.4, "HSE06, relaxed": 5.8}}, "log10 of the rate per second of the lowest hop found at charge −1 (F moves to another place), at 400 °C": {"sites": 8, "mean": {"r²SCAN": 3.9, "HSE06": 3.6, "DD-PBE0": 3.5, "HISS": 2.7, "HSE06, relaxed": 3.6}, "standard_deviation": {"r²SCAN": 4.3, "HSE06": 4.5, "DD-PBE0": 4.6, "HISS": 5.0, "HSE06, relaxed": 4.5}}}